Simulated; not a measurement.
{"formula": "Ba2Pd3Cu", "space_group": "R-3m", "property": "plasma frequency and Fermi velocity", "method": {"name": "r²SCAN", "program": "The DFT code and BoltzTraP2 26.3.1", "known_error": "In our tests on 28 metals, its plasma frequencies missed the measured ones by 13% in the median and were mostly too high, most of all in the magnets Fe and FeSn, at 1.7 and 2.6 times the measured."}, "notes": ["BoltzTraP2 interpolated the bands from 189 irreducible k-points. The sums over the Fermi surface are at 300 K, without spin–orbit coupling. The plasma frequency is Drude's, unscreened. All electrons are taken to have one mean free path λ, which isn't calculated. Correlations that make electrons heavier are left out."], "values": {"plasma_frequency_eV": 3.41, "rms_fermi_velocity_1e5_m_per_s": 4.34, "resistivity_times_mean_free_path_1e-16_ohm_m2": 19.7, "lowest_plasma_frequency_eV": 3.25, "highest_plasma_frequency_eV": 3.72, "resistivity_times_mean_free_path_along_best_axis_1e-16_ohm_m2": 17.0, "resistivity_times_mean_free_path_along_worst_axis_1e-16_ohm_m2": 21.4}, "structure": {"cell": {"a": 5.789, "c": 13.141}, "sites": [["Ba", "6c", 0, 0, 0.3718], ["Pd", "9d", 0.5, 0, 0.5], ["Cu", "3a", 0, 0, 0]], "relaxed_in": "r²SCAN", "starting_structure": "a guess, made by putting other elements into a known structure and scaling its cell"}, "ground_state": {"method": "r²SCAN", "program": "dft", "energy_above_hull_meV_per_atom": 52, "magnetic_order": "none"}, "notes_on_the_results": {"notes": ["The plasma frequency is 3.25 eV in the ab plane and 3.72 along c, with a root mean square of 3.41. On their own k-mesh, these sums have 0.50 states per eV and atom at the Fermi level.", "The resistivity times λ is 21.4 × 10⁻¹⁶ Ω m² in the ab plane and 17.0 along c, with a harmonic mean of 19.7."]}, "run_times": {"this_property": ["r²SCAN single point with band energies, 2 runs (6 atoms, 7×7×7 k-mesh): 13 s (bands at 77 k-points) and 21 s (bands at 189 k-points) on 4 vCPUs (AMD EPYC).", "r²SCAN single point with band energies (6 atoms, 7×7×7 k-mesh, bands at 320 k-points): 16 s on 16 vCPUs (AMD EPYC).", "BoltzTraP2, band interpolation and Boltzmann transport, 2 runs (6 atoms, 4 bands): 3 s (77 irreducible k-points) and 6 s (189 irreducible k-points) on 4 vCPUs (AMD EPYC).", "Together these used 7.1 vCPU-minutes."]}}